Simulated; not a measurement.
{"formula": "BaW2O4(PO4)2", "space_group": "P2_1/c", "property": "orbital make-up of the electronic states", "method": {"name": "r²SCAN, with Löwdin's projections of the states", "program": "our DFT code", "known_error": "In our tests on 61 crystals, our DFT code and VASP agreed within 0.05 eV on a centre and 1 point on a share nine times in ten, but another choice of orbitals often changes a share by 10 to 60% of itself, and typically moves a centre by 0.1 eV, or by 0.3 for an early metal's d and 0.7 for a metal's p."}, "notes": ["Our DFT code projects the states on free atoms' orbitals, made orthogonal by Löwdin's method, and our own script averages over energy, so counts and shares are approximate.", "A shell's centre is the mean energy of the middle 80% of its filled states, over all its element's atoms, and its marks are the means around their 10% and 90% points. Its count includes its share of the bonds, so a formally empty shell has one too.", "What a shell has below the lowest energy that is counted, as in the 2s bands of N, O and F, is left out, so its count can be short.", "Energies are from the valence-band top, and states are counted down to −12 eV, or −17 for Ba 5p. A shell may have gaps between its marks, so its centre is a mean and needn't be a level. Weight in a distant band can pull a mark far out, and the centre too.", "The shares of the highest filled and the lowest empty state are means over any states that are degenerate with them. Those within 0.3 eV can differ, since a flatter band nearby can outweigh that state.", "The rest of the states lies in shells that aren't named, such as most elements' outer s, or in no orbital, as between the atoms. Most metals' empty p shells aren't projected on, so their neighbours' counts and shares take in part of that weight.", "The empty d shell of Ba is projected on for the shares, and not for the counts.", "The d shell of Ba is wide enough to take in part of the neighbours' states, so its weight in the filled states can be too high.", "These states are calculated without spin–orbit coupling, which would split Ba 5p and W 5d.", "The remaining notes are on the crystal's structure and ground state.", "In a wide-gap oxide of Ti, V, Nb, Ta, Mo or W, the gap in r²SCAN is typically 0 to 15% below the measured edge of absorption, by our tests."], "values": {"filled_shells": {"Ba 5p": {"electrons_per_atom": 5.9, "centre_eV": -9.72, "lower_mark_eV": -9.8, "upper_mark_eV": -8.5}, "W 5d": {"electrons_per_atom": 3.1, "centre_eV": -3.67, "lower_mark_eV": -6.4, "upper_mark_eV": -1.7}, "P 3p": {"electrons_per_atom": 1.0, "centre_eV": -5.14, "lower_mark_eV": -6.4, "upper_mark_eV": -2.3}, "O 2p": {"electrons_per_atom": 4.9, "centre_eV": -2.41, "lower_mark_eV": -6.1, "upper_mark_eV": -0.3}}, "shares_within_0.3_eV_of_the_valence_band_top_percent": {"O 2p": 98, "Ba 5d": 1, "the rest": 1}, "shares_within_0.3_eV_of_the_conduction_band_bottom_percent": {"W 5d": 64, "O 2p": 27, "P 3p": 1, "Ba 5d": 1, "the rest": 6}, "shares_of_the_highest_filled_state_percent": {"O 2p": 99, "the rest": 1}, "shares_of_the_lowest_empty_state_percent": {"W 5d": 65, "O 2p": 25, "P 3p": 2, "Ba 5d": 1, "the rest": 7}}, "structure": {"cell": {"a": 6.377, "b": 7.195, "c": 10.09, "beta": 94.71}, "sites": [["Ba", "2a", 0, 0, 0], ["W", "4e", 0.2678, 0.0298, 0.6739], ["P", "4e", 0.2384, 0.058, 0.3459], ["O", "4e", 0.0458, 0.5722, 0.8197], ["O", "4e", 0.2242, 0.1635, 0.4762], ["O", "4e", 0.2295, 0.686, 0.1006], ["O", "4e", 0.2471, 0.183, 0.2237], ["O", "4e", 0.3083, 0.5279, 0.3398], ["O", "4e", 0.4365, 0.567, 0.855]], "relaxed_in": "r²SCAN", "starting_structure": "a guess, made by putting other elements into another crystal's structure, and relaxing or resizing it with learned potentials"}, "ground_state": {"method": "r²SCAN", "program": "our DFT code", "energy_above_hull_meV_per_atom": 0, "magnetic_order": "none"}, "notes_on_the_results": {"notes": ["The highest energy at which Ba 5p holds most of the states is −9.59 eV, and the next band begins 0.65 eV above that."]}, "run_times": {"this_property": ["Our DFT code, r²SCAN single point with density of states, 2 runs (34 atoms, 48 k-points, 432-point k-mesh for the density of states): 76 to 83 s each on 16 vCPUs (AMD EPYC).", "Of these, the runs added for the analysis of the shells (methods run: r²SCAN) used 22 vCPU-minutes.", "Of these, the runs added for the analysis of the band edges (methods run: r²SCAN) used 20 vCPU-minutes.", "A calculation may also rest on runs that weren't added for it."]}}